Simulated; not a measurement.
{"series": "Single impacts of Ar at 35 eV on bare TiN(100), along the normal", "what_changes": "the aim", "about": "These values are gathered from the members' own records, and the series may have further members that aren't given here. A pair of members is compared in the methods that have both. The methods disagree on it if two put it in opposite orders, each by more than any stated margin, and it's otherwise too close to tell if one is within that margin. Signs are counted likewise. A percentage is null where the mean size is within the margin. Agreement between methods doesn't show that they're right.", "quantities": [{"quantity": "the share of its energy that the projectile takes away, in %", "methods_and_checks": ["Each value is from one trajectory of a neutral atom into a slab at rest, by Born–Oppenheimer dynamics in VASP in the functional that is named. It hasn't been checked against measurements. The periodic cells are small, which can change what leaves and the damage. Such cells were tested against much larger ones with Ar, on a learned potential. Where either cell lost an atom off its top, both lost as many in about 70%. The counts of broken bonds differed by 28% of their mean. Bonds are judged by distance."], "members": [{"member": "a point 0.1 Å from the highest Ti atom", "note": "In r²SCAN: The Ar is reflected, and keeps 3.54 eV (10.1% of its energy). Nothing else leaves within 471 fs. No bond is left broken or new.", "r²SCAN": 10.1}, {"member": "a point 0.1 Å from the highest atom, which is N", "note": "In r²SCAN: The Ar is reflected, and keeps 7.25 eV (20.7% of its energy). Nothing else leaves within 230 fs. No bond is left broken or new.", "r²SCAN": 20.7}, {"member": "a point 0.1 Å from the middle of the widest gap between the top atoms", "note": "In r²SCAN: The Ar is reflected, and keeps 6.84 eV (19.5% of its energy). Nothing else leaves within 266 fs. No bond is left broken or new.", "r²SCAN": 19.5, "PBEsol": 20.8, "RPBE": 19.8}, {"member": "point 1 of an evenly scattered sequence", "note": "In r²SCAN: The Ar is reflected, and keeps 4.23 eV (12.1% of its energy). Nothing else leaves within 437 fs. No bond is left broken or new.", "r²SCAN": 12.1}]}, {"quantity": "the projectile's greatest depth beneath the host's highest atom, in Å", "methods_and_checks": ["Each value is from one trajectory of a neutral atom into a slab at rest, by Born–Oppenheimer dynamics in VASP in the functional that is named. It hasn't been checked against measurements."], "members": [{"member": "a point 0.1 Å from the highest Ti atom", "r²SCAN": -1.02}, {"member": "a point 0.1 Å from the highest atom, which is N", "r²SCAN": -0.33}, {"member": "a point 0.1 Å from the middle of the widest gap between the top atoms", "r²SCAN": 0.24, "PBEsol": 0.46, "RPBE": 0.23}, {"member": "point 1 of an evenly scattered sequence", "r²SCAN": -0.3}]}, {"quantity": "the greatest kinetic energy of any of the slab's atoms, in eV", "methods_and_checks": ["Each value is from one trajectory of a neutral atom into a slab at rest, by Born–Oppenheimer dynamics in VASP in the functional that is named. It hasn't been checked against measurements."], "members": [{"member": "a point 0.1 Å from the highest Ti atom", "r²SCAN": 20.93}, {"member": "a point 0.1 Å from the highest atom, which is N", "r²SCAN": 10.01}, {"member": "a point 0.1 Å from the middle of the widest gap between the top atoms", "r²SCAN": 5.98, "PBEsol": 6.05, "RPBE": 5.86}, {"member": "point 1 of an evenly scattered sequence", "r²SCAN": 10.11}]}, {"quantity": "the potential energy at the step with the greatest force on the projectile, in eV", "methods_and_checks": ["Single points in VASP on structures from one r²SCAN trajectory for each member, counted from the slab at rest and the projectile far away. All the methods share those structures, and what an impact leaves is partly chance, so their agreement doesn't make a jump between members a trend. No such energy has been checked against a measurement."], "members": [{"member": "a point 0.1 Å from the highest Ti atom", "r²SCAN": 21.49, "r²SCAN+rVV10": 21.29, "PBEsol": 20.5, "RPBE": 21.99}, {"member": "a point 0.1 Å from the highest atom, which is N", "r²SCAN": 17.77, "r²SCAN+rVV10": 17.55, "PBEsol": 16.72, "RPBE": 18.35}, {"member": "a point 0.1 Å from the middle of the widest gap between the top atoms", "r²SCAN": 16.8, "r²SCAN+rVV10": 16.58, "PBEsol": 15.52, "RPBE": 17.42}, {"member": "point 1 of an evenly scattered sequence", "r²SCAN": 17.97, "r²SCAN+rVV10": 17.75, "PBEsol": 16.81, "RPBE": 18.56}], "agreement": {"margin": 0.2, "all methods": {"on_each_member's_sign": {"agree": 4, "disagree": 0}, "on_each_pair's_order": {"agree": 5, "disagree": 0, "too_close_to_tell": 1}}, "r²SCAN+rVV10 against r²SCAN": {"on_each_member's_sign": {"agree": 4, "disagree": 0}, "on_each_pair's_order": {"agree": 5, "disagree": 0, "too_close_to_tell": 1}, "mean_difference": -0.215, "mean_absolute_difference_as_percent_of_the_mean_size": 1.2, "mean_absolute_difference_in_changes_between_members_as_percent_of_their_mean_size": 0.4}, "PBEsol against r²SCAN": {"on_each_member's_sign": {"agree": 4, "disagree": 0}, "on_each_pair's_order": {"agree": 5, "disagree": 0, "too_close_to_tell": 1}, "mean_difference": -1.12, "mean_absolute_difference_as_percent_of_the_mean_size": 6.1, "mean_absolute_difference_in_changes_between_members_as_percent_of_their_mean_size": 6.9}, "RPBE against r²SCAN": {"on_each_member's_sign": {"agree": 4, "disagree": 0}, "on_each_pair's_order": {"agree": 5, "disagree": 0, "too_close_to_tell": 1}, "mean_difference": 0.573, "mean_absolute_difference_as_percent_of_the_mean_size": 3.1, "mean_absolute_difference_in_changes_between_members_as_percent_of_their_mean_size": 2.6}}}]}